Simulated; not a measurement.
{"formula": "RbMgAlH6", "space_group": "Imma", "property": "effective masses", "method": {"name": "r²SCAN without spin–orbit coupling or phonons, as the bare bands' conductivity masses, averaged over each edge's carriers at 300 K", "program": "The DFT code and BoltzTraP2 26.3.1", "known_error": "In our tests against HSE06 with spin–orbit coupling, r²SCAN's mean masses were 8% off for the electrons of 12 semiconductors and 13% off for the holes of nine, which were mostly too light."}, "notes": ["A carrier's mass is the harmonic mean over directions.", "The distance to the next band is the least at one k-point, among the states within 0.1 eV of the edge.", "The remaining notes are on the crystal's structure and ground state.", "The gap in r²SCAN is typically 20 to 30% too narrow, by our tests."], "structure": {"cell": {"a": 6.675, "b": 6.893, "c": 9.497}, "sites": [["Rb", "4e", 0, 0.25, 0.6119], ["Mg", "4a", 0, 0, 0], ["Al", "4c", 0.25, 0.25, 0.25], ["H", "4e", 0, 0.25, 0.2994], ["H", "4e", 0, 0.25, 0.9135], ["H", "16j", 0.2159, 0.0721, 0.1261]], "relaxed_in": "r²SCAN", "starting_structure": "a guess, made by putting other elements into another crystal's structure, and relaxing or resizing it with learned potentials"}, "values": {"electron_mass_mₑ": 0.46, "electron_masses_by_direction_mₑ": {"along a": 0.44, "along c": 0.46, "along b": 0.49}, "electron_density_of_states_mass_mₑ": 0.46, "effective_density_of_conduction_states_at_300_K_per_cm3": 7.8e+18, "conduction_bottom_at": "Γ", "distance_to_the_next_conduction_band_eV": 1.1, "hole_mass_mₑ": 1.1, "hole_masses_by_direction_mₑ": {"along c": 0.64, "along a": 1.5, "along b": 1.6}, "hole_density_of_states_mass_mₑ": 1.4, "effective_density_of_valence_states_at_300_K_per_cm3": 4e+19, "valence_top_at": "Γ", "distance_to_the_next_valence_band_eV": 0.0}, "ground_state": {"method": "r²SCAN", "program": "dft", "energy_above_hull_meV_per_atom": 0, "magnetic_order": "none"}, "run_times": {"this_property": ["r²SCAN single point with band energies (18 atoms, 48 k-points, bands at 46 k-points): 13 s on 4 vCPUs (Intel Xeon).", "r²SCAN single point with band energies, 5 runs (18 atoms, 48 k-points): from 7 s (bands at 96 k-points) to 23 s (bands at 261 k-points) on 16 vCPUs (Intel Xeon), summing to 68 s.", "BoltzTraP2, band interpolation and Boltzmann transport (18 atoms, 4 bands, 609 irreducible k-points): 15 s on 4 vCPUs (AMD EPYC).", "Together these used 20 vCPU-minutes."]}}